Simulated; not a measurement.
{"series": "Pairs of F on a site of O with a defect on a site of Hf in polar orthorhombic HfO2, at the charge -3", "what_changes": "the partner", "about": "These values are gathered from the members' own records, and the series may have further members that aren't given here. A pair of members is compared in the methods that have both. The methods disagree on it if two put it in opposite orders, each by more than any stated margin, and it's otherwise too close to tell if one is within that margin. Signs are counted likewise. A percentage is null where the mean size is within the margin. Agreement between methods doesn't show that they're right.", "quantities": [{"quantity": "the relaxation volume with the Fermi level tied to the valence band's edge, in Å³", "methods_and_checks": ["Plane-wave PAW DFT, from supercells' stresses, with each method on its own lattice. Against measurements, and as a share of their mean size, HSE06 missed the volumes of 12 dopants in Si, Ge, GaAs and diamond by 20% on average, the pressure shifts of 16 levels in Si, Ge, GaAs and InP by 19%, and the traceless dipoles of 6 defects in Si and diamond by 26%, with every clear sign right. Most of those levels' shifts are largely the band's own. No other host was checked, and so no oxide or nitride."], "members": [{"member": "Mg on a site of Hf", "HSE06": 6.8, "DD-r²SCAN": 6.6, "r²SCAN": 6.7}, {"member": "Sr on a site of Hf", "HSE06": 16.3, "DD-r²SCAN": 16.3, "r²SCAN": 16.4}, {"member": "a vacancy of Hf", "HSE06": 7.8, "DD-r²SCAN": 7.5, "r²SCAN": 7.3}], "agreement": {"margin": 0.7, "all methods": {"on_each_member's_sign": {"agree": 3, "disagree": 0}, "on_each_pair's_order": {"agree": 2, "disagree": 0, "too_close_to_tell": 1}}, "DD-r²SCAN against HSE06": {"on_each_member's_sign": {"agree": 3, "disagree": 0}, "on_each_pair's_order": {"agree": 3, "disagree": 0}, "mean_difference": -0.167, "mean_absolute_difference_as_percent_of_the_mean_size": 1.6, "mean_absolute_difference_in_changes_between_members_as_percent_of_their_mean_size": 3.2}, "r²SCAN against HSE06": {"on_each_member's_sign": {"agree": 3, "disagree": 0}, "on_each_pair's_order": {"agree": 2, "disagree": 0, "too_close_to_tell": 1}, "mean_difference": -0.167, "mean_absolute_difference_as_percent_of_the_mean_size": 2.3, "mean_absolute_difference_in_changes_between_members_as_percent_of_their_mean_size": 6.3}}}]}